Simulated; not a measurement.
{"material": "Pmc2₁ AlInN₂(110) [wurtzite (10-10)] on I4/mmm Bi₂O₂Te(112)", "family": "junctions of semiconductors and insulators", "design": {"substrate": "Bi2O2Te", "film": "AlInN2", "fit": 1}, "method": "One abrupt interface between two stoichiometric slabs in vacuum, at 0 K, with the film strained to the substrate. Indices are on the axes of each space group's standard setting. Each crystal was relaxed beforehand in r²SCAN+rVV10 in VASP. The learned potential PET-MAD ranked its faces and endings, and with D3 chose the arrangement, and but for magnetic metals and some other magnets set the film's thinning and inner displacements and each slab's far face, which DFT holds as they are. r²SCAN+rVV10 in our DFT code (PAW, 480 eV, dipole correction) relaxed up to 6 Å on each side of the interface, and the same atoms of each slab alone, for up to three pairs of endings. The values are those of the pair with the highest work of separation less the cost of its two cuts, which is the potential's less what the bare slabs gain in DFT. Band edges are those of the unstrained bulk crystals in HSE06, plus any spin–orbit shift, lined up by the atoms' potentials in each slab's middle, and followed to the interface along any field there. The spin–orbit shifts of Bi₂O₂Te are HSE06's own, on that build. They're how far the whole zone's edges move, against the mean potential, when the coupling is turned on. The spin–orbit shifts of AlInN₂ are from r²SCAN in VASP.", "check_against_measurements": {"summary": "The valence offsets were compared with published measurements on 103 pairs, whatever face was measured, and the conduction offsets on 40, many of them derived from measured gaps. They were 0.91 and 0.93 eV off (root mean square). Half of the valence offsets were within 0.38 eV, but 19 missed by over 1 eV, and the worst by 3.9 eV. Sorted afterwards, those with a face that is said to be made neutral by a partly filled plane, or with a warning of a field, did no better than predicting no change, and those with a gap of over 6 eV were about 1.2 eV off. The work and the dipole are unchecked. About a fifth of the library was added after this comparison: most of its magnets, ordered alloys and semimetals, every crystal of over 24 atoms, and those with Pr, Nd or a noble gas.", "properties": {"valence offset": {"bar": "missed, with a mean error in a change of 0.92 eV, against a bar of 0.35 and 1.76 for predicting no change", "least_change_taken_as_resolved": "0.95 eV"}, "conduction offset": {"bar": "missed, with a mean error in a change of 0.70 eV, against a bar of 0.35 and 1.42 for predicting no change", "least_change_taken_as_resolved": "0.95 eV"}}}, "known_limit": "Our DFT code often warns that a k-mesh, which is shifted off Γ, lacks the crystal's symmetry. For 107 bulk crystals with that warning, the HSE06 gaps were within 0.1 eV of VASP's. Its effect on the slabs is untested.", "warnings": ["AlInN₂ is a small ordered cell, which stands for a crystal whose mixed atoms are usually disordered. Its gap and band edges may differ from a random one's by a few tenths of an eV.", "Nothing tests how far the two crystals would react in time, or whether this interface could be grown. Other faces, endings or oxygen contents can give very different values."], "caution": "Some of these results are doubtful; see the notes after them.", "substrate": {"formula": "Bi2O2Te", "space_group": "I4/mmm", "lattice_lengths_A": [3.98, 3.98, 12.696], "face": "(112)", "cells_in_the_ending": 1, "outer_planes_before_relaxing": "Bi, O₂Te at 0.8 Å, Bi at 1.6 Å, Bi at 2.6 Å", "on_the_relaxed_bare_face": "each element's outermost atom lies at a depth of 0.0 Å for Bi, 0.3 Å for Te and 0.5 Å for O", "hse06_gap_eV": 0.1, "r2scan_rvv10_gap_without_spin_orbit_coupling_eV": 0.18, "spin_orbit_coupling_included": true, "bare_ionisation_energy_eV": 4.63, "bare_electron_affinity_eV": 4.53}, "film": {"formula": "AlInN2", "space_group": "Pmc2_1", "lattice_lengths_A": [3.288, 5.762, 5.368], "face": "(110)", "cells_in_the_ending": 1, "outer_planes_before_relaxing": "AlInN₂, AlInN₂ at 1.0 Å, AlInN₂ at 2.9 Å", "on_the_relaxed_bare_face": "each element's outermost atom lies at a depth of 0.0 Å for N, 0.1 Å for In and 0.2 Å for Al", "note": "The lattice lengths are the unstrained crystal's, and the bare levels the strained film's.", "hse06_gap_eV": 2.51, "r2scan_rvv10_gap_without_spin_orbit_coupling_eV": 1.75, "spin_orbit_coupling_included": true, "bare_ionisation_energy_eV": 6.16, "bare_electron_affinity_eV": 3.64}, "fit": "1 cell of AlInN₂(110) on 1 of Bi₂O₂Te(112), with [001] along [1-10], in 39.1 Å² and 101 atoms; the film is strained by +4.8% and +4.7% in the plane and −3.1% along its normal", "values": {"valence_offset_eV": -1.37, "conduction_offset_eV": 1.05, "work_of_separation_J_per_m2": 1.5, "shortest_distance_across_A": 1.86, "interface_dipole_eV": 0.15, "alignment": "straddling (type I), with the lower conduction edge in Bi₂O₂Te and the higher valence edge in Bi₂O₂Te"}, "standard_errors": {}, "definitions": {"valence_offset_eV": "The film's valence edge less the substrate's.", "conduction_offset_eV": "The film's conduction edge less the substrate's.", "work_of_separation_J_per_m2": "The energy to part the interface into two relaxed slabs, with the film still strained.", "shortest_distance_across_A": "The shortest distance between an atom of the substrate and one of the film.", "interface_dipole_eV": "How far joining raises the film's levels against the substrate's, from where a common vacuum level puts them."}, "search": ["the learned potential PET-MAD, with D3's dispersion, relaxed 32 placings, and has a work of separation of 1.51 J/m² for this one", "Bi₂O₂Te ends, before relaxing and in one cell of its face, in Bi, O₂Te at 0.8 Å, Bi at 1.6 Å, Bi at 2.6 Å", "AlInN₂ ends, before relaxing and in one cell of its face, in AlInN₂, AlInN₂ at 1.0 Å, AlInN₂ at 2.9 Å", "AlInN₂'s indices are on its ordered cell's axes, and its (110) is the (10-10) face of its parent wurtzite"], "other_endings": [], "bonding": "shortest distance across 1.86 Å (Al–O, the film's atom first); contacts within 1.17 times their covalent radii and 0.7 Å of both atoms' shortest: Al–O 2.6 per nm² at 1.86 Å, N–Bi 2.6 per nm² at 2.21 Å, In–Te 2.6 per nm² at 2.81 Å", "structure": {"cell_A": [[5.628, 0.0, 0.0], [0.0, 6.944, 0.0], [0.0, 0.0, 53.76]], "symbols": "Bi O O Te Bi Bi O O Te Bi Bi O O Te Bi Bi O O Te Bi Bi O O Te Bi Bi O O Te Bi Bi O O Te Bi Bi O O Te Bi Bi O O Te Bi N In Al N N Al In N N In Al N N Al In N N In Al N N Al In N N In Al N N Al In N N In Al N N Al In N N In Al N N Al In N N In Al N N Al In N", "substrate_atoms": 45, "positions_from_the_learned_potential_A": [[2.81, 0.49, 6.55], [4.14, 5.73, 6.98], [1.48, 5.73, 6.98], [5.62, 2.13, 6.8], [2.81, 4.11, 7.68], [5.63, 6.27, 8.51], [1.43, 4.5, 9.45], [4.2, 4.5, 9.44], [2.81, 1.05, 9.43], [5.63, 2.87, 10.17], [2.81, 5.06, 11.22], [4.22, 3.37, 12.01], [1.41, 3.37, 12.01], [0.0, 6.84, 12.01], [2.81, 1.68, 12.79], [0.0, 3.92, 13.79], [1.41, 2.23, 14.58], [4.22, 2.23, 14.58], [2.81, 5.7, 14.58], [5.63, 0.54, 15.37], [2.81, 2.78, 16.36], [4.22, 1.09, 17.15], [1.41, 1.09, 17.15], [0.0, 4.56, 17.15], [2.81, 6.34, 17.94], [0.0, 1.64, 18.94], [1.41, 6.89, 19.72], [4.22, 6.89, 19.72], [2.81, 3.42, 19.72], [5.63, 5.2, 20.51], [2.81, 0.5, 21.51], [4.22, 5.75, 22.3], [1.41, 5.75, 22.3], [0.0, 2.28, 22.3], [2.79, 4.08, 23.13], [5.61, 6.37, 24.02], [1.41, 4.63, 24.97], [4.19, 4.73, 24.88], [2.83, 1.14, 24.78], [5.5, 3.08, 26.03], [2.83, 5.47, 26.52], [3.85, 3.65, 27.33], [0.92, 3.26, 28.07], [5.51, 6.92, 27.33], [2.76, 1.95, 28.11], [0.11, 1.24, 47.12], [3.68, 1.31, 47.16], [3.68, 4.87, 47.0], [5.44, 5.04, 47.21], [2.67, 6.41, 46.63], [0.7, 6.52, 46.49], [0.7, 3.21, 46.58], [2.95, 3.23, 46.45], [0.22, 6.44, 44.58], [3.6, 6.55, 44.54], [3.6, 3.15, 44.56], [5.52, 3.3, 44.51], [2.72, 4.69, 43.83], [0.76, 4.8, 43.71], [0.74, 1.45, 43.75], [3.01, 1.52, 43.69], [0.23, 4.74, 41.87], [3.6, 4.82, 41.85], [3.6, 1.44, 41.84], [5.54, 1.56, 41.74], [2.73, 2.98, 41.05], [0.78, 3.1, 40.95], [0.79, 6.66, 40.94], [3.04, 6.74, 40.92], [0.23, 3.04, 39.1], [3.6, 3.11, 39.08], [3.6, 6.67, 39.07], [5.54, 6.79, 38.97], [2.73, 1.27, 38.29], [0.78, 1.39, 38.18], [0.79, 4.95, 38.17], [3.04, 5.03, 38.15], [0.23, 1.33, 36.34], [3.6, 1.41, 36.32], [3.6, 4.97, 36.3], [5.54, 5.09, 36.2], [2.73, 6.51, 35.52], [0.78, 6.63, 35.42], [0.79, 3.25, 35.4], [3.04, 3.32, 35.38], [0.22, 6.54, 33.55], [3.58, 6.58, 33.54], [3.6, 3.26, 33.56], [5.54, 3.38, 33.44], [2.73, 4.75, 32.69], [0.78, 4.89, 32.64], [0.79, 1.53, 32.66], [3.03, 1.61, 32.76], [0.16, 4.81, 30.79], [3.55, 4.91, 30.65], [3.58, 1.51, 30.96], [5.49, 1.68, 30.66], [2.67, 2.95, 30.09], [0.75, 3.22, 29.92], [0.77, 6.73, 29.98], [2.9, 6.9, 30.1]], "relaxed_positions_A": [[2.81, 0.49, 6.55], [4.14, 5.73, 6.98], [1.48, 5.73, 6.98], [5.62, 2.13, 6.8], [2.81, 4.11, 7.68], [5.63, 6.27, 8.51], [1.43, 4.5, 9.45], [4.2, 4.5, 9.44], [2.81, 1.05, 9.43], [5.63, 2.87, 10.17], [2.81, 5.06, 11.22], [4.22, 3.37, 12.01], [1.41, 3.37, 12.01], [0.0, 6.84, 12.01], [2.81, 1.68, 12.79], [0.0, 3.92, 13.79], [1.41, 2.23, 14.58], [4.22, 2.23, 14.58], [2.81, 5.7, 14.58], [5.63, 0.54, 15.37], [2.81, 2.78, 16.36], [4.22, 1.09, 17.15], [1.41, 1.09, 17.15], [0.0, 4.56, 17.15], [2.81, 6.34, 17.94], [0.0, 1.64, 18.94], [1.41, 6.89, 19.72], [4.22, 6.89, 19.72], [2.81, 3.42, 19.72], [5.63, 5.2, 20.51], [2.81, 0.5, 21.51], [4.22, 5.75, 22.3], [1.41, 5.75, 22.3], [0.0, 2.28, 22.3], [2.78, 4.09, 23.14], [5.6, 6.4, 24.01], [1.42, 4.64, 24.97], [4.19, 4.74, 24.89], [2.85, 1.14, 24.77], [5.49, 3.1, 26.02], [2.82, 5.49, 26.51], [3.85, 3.64, 27.33], [0.91, 3.27, 28.08], [5.52, 6.93, 27.32], [2.74, 1.97, 28.12], [0.1, 1.24, 47.14], [3.67, 1.31, 47.19], [3.67, 4.87, 47.02], [5.44, 5.04, 47.24], [2.66, 6.42, 46.66], [0.7, 6.52, 46.52], [0.69, 3.22, 46.61], [2.94, 3.23, 46.47], [0.21, 6.44, 44.6], [3.6, 6.55, 44.57], [3.59, 3.16, 44.59], [5.51, 3.3, 44.53], [2.72, 4.7, 43.85], [0.76, 4.81, 43.73], [0.74, 1.45, 43.77], [3.01, 1.52, 43.72], [0.22, 4.75, 41.9], [3.59, 4.82, 41.88], [3.59, 1.44, 41.86], [5.54, 1.56, 41.76], [2.72, 2.98, 41.08], [0.78, 3.1, 40.98], [0.78, 6.66, 40.96], [3.03, 6.74, 40.94], [0.22, 3.04, 39.13], [3.59, 3.12, 39.11], [3.59, 6.68, 39.09], [5.54, 6.8, 38.99], [2.72, 1.28, 38.31], [0.78, 1.4, 38.21], [0.78, 4.95, 38.19], [3.03, 5.03, 38.17], [0.22, 1.34, 36.36], [3.59, 1.41, 36.34], [3.59, 4.97, 36.33], [5.54, 5.09, 36.23], [2.72, 6.51, 35.54], [0.78, 6.63, 35.44], [0.78, 3.25, 35.43], [3.03, 3.33, 35.41], [0.21, 6.54, 33.57], [3.58, 6.57, 33.56], [3.59, 3.26, 33.58], [5.54, 3.37, 33.46], [2.72, 4.74, 32.72], [0.77, 4.89, 32.66], [0.79, 1.54, 32.67], [3.03, 1.61, 32.78], [0.15, 4.81, 30.81], [3.54, 4.89, 30.68], [3.58, 1.5, 30.97], [5.49, 1.68, 30.68], [2.67, 2.94, 30.1], [0.75, 3.23, 29.94], [0.76, 6.72, 29.98], [2.89, 6.89, 30.13]], "largest_force_eV_per_A": 0.041}, "notes_on_the_results": {"warnings": ["Spin–orbit coupling may close or invert Bi₂O₂Te's gap, so its edges may be out by a few tenths of an eV.", "The comparison with measurements had no search of the whole zone, and took every spin–orbit shift from r²SCAN, so it doesn't test how the edges of Bi₂O₂Te are found here."]}, "run_times": ["structure search with the learned potential PET-MAD and D3 (101 atoms): 205 s on 16 vCPUs (Intel Xeon).", "r²SCAN+rVV10 potentials and edges of a bulk crystal in our DFT code, 2 runs (5 to 8 atoms): 5 s each on 16 vCPUs (AMD EPYC, Intel Xeon).", "HSE06 band edges of a bulk crystal in our DFT code, 2 runs (5 to 8 atoms): 6 to 9 s each on 16 vCPUs (AMD EPYC).", "r²SCAN+rVV10 relaxation of a slab in our DFT code, 3 runs (45 to 101 atoms): 52 to 233 s each on 16 vCPUs (Intel Xeon).", "r²SCAN+rVV10 single point of a slab in our DFT code, 3 runs (45 to 101 atoms): 29 to 206 s each on 16 vCPUs (Intel Xeon).", "HSE06 band edges of Bi₂O₂Te, at listed points and over the zone, in our DFT code (5 atoms): 12 s on 16 vCPUs (AMD EPYC).", "HSE06 band edges of Bi₂O₂Te over the zone, without and with spin–orbit coupling, each started from r²SCAN, in our DFT code (5 atoms): 234 s on 16 vCPUs (Intel Xeon).", "HSE06 band edges of AlInN₂, at listed points and over the zone, in our DFT code (8 atoms): 13 s on 16 vCPUs (Intel Xeon)."]}